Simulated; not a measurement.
{"material": "amorphous Si₈₀Mg₂₀ oxynitride with 37% N", "family": "silicate, aluminate and oxynitride glasses", "design": {"Al": 0, "Mg": 20, "Sr": 0, "La": 0, "Y": 0, "Sc": 0, "Ta": 0, "Ti": 0, "nitrogen": 37}, "nominal_atomic_percent": {"Si": 31.76, "Mg": 7.94, "O": 37.99, "N": 22.31}, "method": "One small cell of this glass, which a learned potential quenched from the melt. r²SCAN in the DFT code relaxed the atoms without spin, in a cell whose volume the potential had set, and HSE06 was run on the result. A gap lies between a cell's highest filled and lowest empty levels at Γ, so tail and defect states count. The formation energy is from the elements' crystals and O₂ and N₂ molecules, with no correction. The quench is many orders of magnitude faster than any real melt's, and the glass has no hydrogen or pores, so a deposited film may be denser or lighter. This composition may crystallise, unmix or lose nitrogen when it is really melted.", "check_against_measurements": "None of these values has been checked against measurements.", "atoms_in_the_cell": {"Mg": 6, "N": 18, "O": 31, "Si": 26}, "shows_crystalline_order": false, "formation_energy_ev_per_atom": -2.166, "r2scan_gap_ev": 3.844, "hse06_gap_ev": 4.78, "relaxation": {"converged": true, "steps": 6, "energy_change_ev": -0.105, "largest_force_left_ev_per_angstrom": 0.026}, "structure_from_the_learned_potential": {"cubic_cell_side_angstrom": 10.036, "positions_angstrom": {"Mg": [[2.446, 0.314, 1.657], [4.671, 0.199, 6.604], [2.028, 1.811, 7.581], [1.687, 3.723, 0.088], [8.034, 7.291, 0.283], [0.711, 2.954, 5.289]], "N": [[6.426, 3.415, 4.567], [1.939, 6.628, 6.488], [3.901, 8.37, 8.188], [7.907, 6.365, 2.085], [2.219, 3.695, 6.611], [4.852, 3.459, 7.952], [2.718, 5.073, 8.905], [2.746, 4.738, 2.073], [6.661, 6.397, 4.887], [3.766, 1.082, 8.43], [6.894, 8.073, 7.379], [9.081, 0.199, 8.486], [6.32, 0.78, 7.691], [9.101, 7.247, 5.706], [5.295, 5.581, 3.027], [0.728, 8.698, 4.728], [7.688, 3.495, 2.105], [4.142, 9.639, 0.805]], "O": [[1.029, 6.052, 3.981], [1.244, 8.858, 7.636], [4.278, 2.605, 3.154], [3.076, 9.178, 5.835], [2.374, 2.235, 1.283], [5.888, 0.678, 4.297], [1.591, 3.367, 3.606], [4.884, 4.719, 0.442], [2.444, 0.461, 3.533], [5.238, 6.063, 8.215], [8.367, 9.869, 6.035], [8.735, 1.942, 0.404], [8.393, 5.09, 9.842], [5.949, 8.189, 2.535], [0.117, 4.726, 1.726], [8.093, 9.043, 3.704], [4.302, 2.098, 5.715], [6.102, 2.271, 10.002], [0.798, 2.311, 8.967], [4.406, 4.764, 5.539], [1.302, 1.146, 5.847], [6.069, 7.909, 9.941], [7.742, 5.458, 7.288], [9.21, 3.913, 4.526], [3.947, 7.035, 1.254], [1.734, 9.716, 9.829], [6.934, 0.783, 1.922], [9.693, 7.948, 9.737], [8.517, 3.042, 8.077], [8.319, 1.574, 3.912], [0.211, 5.052, 7.912]], "Si": [[8.478, 4.903, 1.507], [9.286, 1.853, 8.935], [0.352, 9.144, 8.982], [7.584, 6.761, 6.309], [7.986, 3.187, 3.824], [7.282, 2.146, 1.078], [5.688, 4.996, 4.582], [4.232, 5.508, 1.721], [3.429, 9.725, 9.331], [4.396, 4.835, 8.914], [8.726, 4.654, 8.263], [0.725, 7.024, 5.267], [7.294, 0.4, 3.449], [6.614, 6.748, 3.104], [2.577, 8.119, 7.066], [2.867, 3.049, 2.555], [5.344, 1.876, 8.582], [4.996, 8.287, 1.198], [1.237, 4.879, 2.921], [9.077, 8.839, 5.017], [1.808, 5.131, 7.487], [1.854, 9.972, 4.903], [5.51, 7.635, 8.366], [3.912, 3.551, 6.503], [7.623, 9.782, 7.493], [5.258, 2.192, 4.375]]}}, "structure_relaxed_by_dft": {"cubic_cell_side_angstrom": 10.036, "positions_angstrom": {"Mg": [[2.442, 0.3, 1.676], [4.639, 0.192, 6.647], [2.001, 1.799, 7.6], [1.702, 3.72, 0.115], [8.044, 7.357, 0.306], [0.677, 2.939, 5.282]], "N": [[6.428, 3.411, 4.572], [1.926, 6.635, 6.495], [3.917, 8.402, 8.188], [7.922, 6.369, 2.072], [2.197, 3.691, 6.601], [4.837, 3.47, 7.939], [2.708, 5.091, 8.906], [2.763, 4.71, 2.098], [6.665, 6.372, 4.872], [3.751, 1.1, 8.454], [6.915, 8.07, 7.378], [9.095, 0.204, 8.47], [6.312, 0.774, 7.704], [9.092, 7.241, 5.693], [5.326, 5.543, 2.994], [0.727, 8.704, 4.725], [7.702, 3.508, 2.109], [4.146, 9.634, 0.818]], "O": [[1.029, 6.035, 3.988], [1.269, 8.89, 7.629], [4.287, 2.574, 3.161], [3.076, 9.173, 5.835], [2.377, 2.22, 1.292], [5.921, 0.679, 4.319], [1.564, 3.336, 3.595], [4.88, 4.709, 0.426], [2.431, 0.463, 3.544], [5.228, 6.085, 8.223], [8.367, 9.873, 6.023], [8.705, 1.946, 0.383], [8.408, 5.067, 9.836], [5.942, 8.151, 2.532], [0.136, 4.728, 1.714], [8.135, 9.078, 3.683], [4.283, 2.085, 5.715], [6.073, 2.259, 10.024], [0.782, 2.338, 8.988], [4.384, 4.757, 5.513], [1.291, 1.139, 5.851], [6.071, 7.94, 9.938], [7.732, 5.436, 7.27], [9.2, 3.968, 4.519], [3.956, 7.017, 1.249], [1.735, 9.718, 9.836], [6.957, 0.809, 1.945], [9.708, 7.933, 9.686], [8.513, 3.031, 8.049], [8.355, 1.61, 3.942], [0.2, 5.044, 7.88]], "Si": [[8.492, 4.906, 1.491], [9.282, 1.855, 8.925], [0.362, 9.15, 8.968], [7.585, 6.743, 6.303], [7.99, 3.211, 3.829], [7.27, 2.166, 1.08], [5.673, 4.984, 4.564], [4.233, 5.489, 1.711], [3.431, 9.736, 9.348], [4.383, 4.844, 8.91], [8.723, 4.636, 8.254], [0.727, 7.03, 5.258], [7.335, 0.44, 3.472], [6.62, 6.721, 3.088], [2.588, 8.118, 7.077], [2.858, 3.017, 2.579], [5.333, 1.89, 8.588], [4.989, 8.277, 1.201], [1.24, 4.864, 2.927], [9.078, 8.83, 5.021], [1.799, 5.129, 7.489], [1.858, 9.973, 4.915], [5.519, 7.652, 8.374], [3.893, 3.545, 6.488], [7.631, 9.798, 7.49], [5.265, 2.181, 4.395]]}}, "run_times": ["a learned potential's quench at 7 K/ps in LAMMPS, 4 melts to a run, 4 runs (403 atoms): 4,484 to 4,550 s each on 4 vCPUs (AMD EPYC).", "a learned potential's quench of 6 small cells in LAMMPS (81 atoms): 314 s on 4 vCPUs (AMD EPYC).", "r²SCAN relaxation, 6 runs (80 to 81 atoms): 15 to 28 s each on 16 vCPUs (AMD EPYC, Intel Xeon).", "r²SCAN single point, 6 runs (80 to 81 atoms): 6 to 10 s each on 16 vCPUs (AMD EPYC, Intel Xeon).", "HSE06 single point, 6 runs (80 to 81 atoms): 12 to 23 s each on 16 vCPUs (AMD EPYC, Intel Xeon)."]}